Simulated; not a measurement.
{"material": "I4₁/amd In₂S₃(001) on F-43m AlAs(100)", "family": "junctions of semiconductors and insulators", "design": {"substrate": "AlAs", "film": "In2S3", "fit": 1}, "method": "One abrupt interface between two stoichiometric slabs in vacuum, at 0 K, with the film strained to the substrate. Indices are on the axes of each space group's standard setting. Each crystal was relaxed beforehand in r²SCAN+rVV10 in VASP. The learned potential PET-MAD ranked its faces and endings, and with D3 chose the arrangement, and but for magnetic metals and some other magnets set the film's thinning and inner displacements and each slab's far face, which DFT holds as they are. r²SCAN+rVV10 in our DFT code (PAW, 480 eV, dipole correction) relaxed up to 6 Å on each side of the interface, and the same atoms of each slab alone, for up to three pairs of endings. The values are those of the pair with the highest work of separation less the cost of its two cuts, which is the potential's less what the bare slabs gain in DFT. Band edges are those of the unstrained bulk crystals in HSE06, plus any spin–orbit shift from r²SCAN in VASP, lined up by the atoms' potentials in each slab's middle, and followed to the interface along any field there.", "check_against_measurements": {"summary": "The valence offsets were compared with published measurements on 103 pairs, whatever face was measured, and the conduction offsets on 40, many of them derived from measured gaps. They were 0.91 and 0.93 eV off (root mean square). Half of the valence offsets were within 0.38 eV, but 19 missed by over 1 eV, and the worst by 3.9 eV. Sorted afterwards, those with a face that is said to be made neutral by a partly filled plane, or with a warning of a field, did no better than predicting no change, and those with a gap of over 6 eV were about 1.2 eV off. The work and the dipole are unchecked. About a fifth of the library was added after this comparison: most of its magnets, ordered alloys and semimetals, every crystal of over 24 atoms, and those with Pr, Nd or a noble gas.", "properties": {"valence offset": {"bar": "missed, with a mean error in a change of 0.92 eV, against a bar of 0.35 and 1.76 for predicting no change", "least_change_taken_as_resolved": "0.95 eV"}, "conduction offset": {"bar": "missed, with a mean error in a change of 0.70 eV, against a bar of 0.35 and 1.42 for predicting no change", "least_change_taken_as_resolved": "0.95 eV"}}}, "known_limit": "Our DFT code often warns that a k-mesh, which is shifted off Γ, lacks the crystal's symmetry. For 107 bulk crystals with that warning, the HSE06 gaps were within 0.1 eV of VASP's. Its effect on the slabs is untested.", "warnings": ["Only those faces of In₂S₃ that have small cells were tried, so it may have one of lower energy.", "Nothing tests how far the two crystals would react in time, or whether this interface could be grown. Other faces, endings or oxygen contents can give very different values."], "caution": "Some of these results are doubtful; see the notes after them.", "substrate": {"formula": "AlAs", "space_group": "F-43m", "lattice_lengths_A": [5.667, 5.667, 5.667], "face": "(100)", "cells_in_the_ending": 2, "outer_planes_before_relaxing": "Al, As₂ at 1.4 Å, Al₂ at 2.8 Å", "on_the_relaxed_bare_face": "each element's outermost atom lies at a depth of 0.0 Å for As and 0.0 Å for Al", "hse06_gap_eV": 1.98, "r2scan_rvv10_gap_without_spin_orbit_coupling_eV": 1.76, "spin_orbit_coupling_included": true, "bare_ionisation_energy_eV": 5.67, "bare_electron_affinity_eV": 3.69}, "film": {"formula": "In2S3", "space_group": "I4_1/amd", "lattice_lengths_A": [7.643, 7.643, 32.488], "face": "(001)", "cells_in_the_ending": 1, "outer_planes_before_relaxing": "In₂S₄, In at 1.3 Å, In₂S₄ at 2.8 Å", "on_the_relaxed_bare_face": "each element's outermost atom lies at a depth of 0.0 Å for S and 0.4 Å for In", "note": "The lattice lengths are the unstrained crystal's, and the bare levels the strained film's.", "hse06_gap_eV": 1.93, "r2scan_rvv10_gap_without_spin_orbit_coupling_eV": 1.45, "spin_orbit_coupling_included": true, "bare_ionisation_energy_eV": 6.66, "bare_electron_affinity_eV": 4.73}, "fit": "1 cell of In₂S₃(001) on 4 of AlAs(100), with [100] along [01-1], in 64.2 Å² and 116 atoms; the film is strained by +4.9% and +4.9% in the plane and −5.9% along its normal", "values": {"valence_offset_eV": -0.2, "conduction_offset_eV": -0.25, "work_of_separation_J_per_m2": 1.75, "shortest_distance_across_A": 2.25, "interface_dipole_eV": 0.79, "alignment": "staggered (type II), with the lower conduction edge in In₂S₃ and the higher valence edge in AlAs"}, "standard_errors": {}, "definitions": {"valence_offset_eV": "The film's valence edge less the substrate's.", "conduction_offset_eV": "The film's conduction edge less the substrate's.", "work_of_separation_J_per_m2": "The energy to part the interface into two relaxed slabs, with the film still strained.", "shortest_distance_across_A": "The shortest distance between an atom of the substrate and one of the film.", "interface_dipole_eV": "How far joining raises the film's levels against the substrate's, from where a common vacuum level puts them."}, "search": ["the learned potential PET-MAD, with D3's dispersion, relaxed 32 placings of 2 pairs of endings, and has a work of separation of 1.72 J/m² for this one", "AlAs(100) is made neutral by a partly filled outer plane, and ends, before relaxing and in 2 cells of its face, in Al, As₂ at 1.4 Å, Al₂ at 2.8 Å", "In₂S₃ ends, before relaxing and in one cell of its face, in In₂S₄, In at 1.3 Å, In₂S₄ at 2.8 Å"], "other_endings": ["in the same DFT with AlAs ending in As, Al₂ at 1.4 Å, As₂ at 2.8 Å, which ranks 1.07 J/m² behind: valence offset −0.64 eV, conduction offset −0.68 eV, dipole −0.63 eV and work of separation 0.99 J/m², with a bare ionisation energy of 6.66 eV for AlAs and S–As nearest across (its joined cell's furthest atom, of S, moved 2.40 Å; less sure, for states deep in a bare slab's gap and a rearranged joined cell)"], "bonding": "shortest distance across 2.25 Å (S–Al, the film's atom first); contacts within 1.17 times their covalent radii and 0.7 Å of both atoms' shortest: S–Al 6.2 per nm² at 2.25–2.29 Å, In–As 6.2 per nm² at 2.58–2.60 Å", "structure": {"cell_A": [[0.0, 8.015, 0.0], [-8.015, 0.0, 0.0], [0.0, 0.0, 53.76]], "symbols": "Al As As Al Al As As Al Al As As Al Al As As Al Al As As Al Al As As Al Al As As Al Al As As Al Al As As Al Al As As Al Al As As Al Al As As Al Al As As Al Al As As Al S S In In S S In S S In In S S In S S In In S S S S In In S S In S S In In S S In S S In In S S S S In In S S In S S In In S S In S S In In S S", "substrate_atoms": 56, "positions_from_the_learned_potential_A": [[-2.0, 6.01, 6.87], [-2.0, 3.73, 6.69], [-6.01, 4.29, 6.69], [-4.01, 4.01, 8.16], [-0.0, 4.0, 8.16], [-0.02, 6.01, 9.61], [-8.0, 2.0, 9.61], [-2.0, 6.01, 11.03], [-2.0, 2.0, 11.03], [-2.0, 4.01, 12.44], [-6.01, 4.01, 12.44], [-0.0, 0.0, 13.86], [0.0, 4.01, 13.86], [-0.0, 6.01, 15.28], [0.0, 2.0, 15.28], [-2.0, 6.01, 16.69], [-2.0, 2.0, 16.69], [-2.0, 4.01, 18.11], [-6.01, 4.01, 18.11], [-0.0, 0.0, 19.51], [-8.01, 4.01, 19.53], [-8.01, 6.03, 20.93], [-0.0, 1.99, 20.94], [-6.01, 2.01, 22.35], [-6.0, 6.02, 22.32], [-1.92, 4.01, 23.75], [-6.15, 4.03, 23.73], [-0.02, 4.01, 25.28], [-6.01, 2.01, 6.87], [-6.01, 7.74, 6.69], [-2.0, 0.29, 6.69], [-8.01, 8.01, 8.16], [-4.01, 8.01, 8.16], [-4.02, 2.0, 9.61], [-3.99, 6.01, 9.61], [-6.01, 2.0, 11.03], [-6.01, 6.01, 11.03], [-6.01, 0.0, 12.44], [-2.0, 0.0, 12.44], [-4.01, 4.01, 13.86], [-4.01, 0.0, 13.86], [-4.01, 2.0, 15.28], [-4.01, 6.01, 15.28], [-6.01, 2.0, 16.69], [-6.01, 6.01, 16.69], [-6.01, 0.0, 18.11], [-2.0, 0.0, 18.11], [-4.01, 4.01, 19.51], [-4.01, 0.01, 19.53], [-4.01, 2.02, 20.94], [-4.0, 6.0, 20.92], [-2.0, 6.01, 22.34], [-2.01, 2.0, 22.35], [-5.89, 8.01, 23.74], [-2.13, 8.01, 23.74], [-4.01, 0.0, 25.3], [-7.75, 2.0, 47.07], [-4.3, 2.0, 47.07], [-6.02, 4.0, 46.62], [-6.03, 0.02, 46.62], [-4.3, 6.01, 46.85], [-7.75, 6.01, 46.85], [-2.02, 2.01, 45.9], [-6.02, 4.19, 44.13], [-6.02, 7.84, 44.13], [-3.94, 6.01, 44.37], [-0.09, 6.01, 44.37], [-2.02, 7.92, 44.45], [-2.02, 4.1, 44.44], [-6.02, 2.01, 42.97], [-3.85, 6.01, 41.87], [-0.18, 6.01, 41.88], [-2.01, 7.84, 41.82], [-2.02, 4.18, 41.82], [-0.22, 2.01, 41.78], [-3.81, 2.01, 41.78], [-2.02, 0.21, 39.29], [-2.02, 3.8, 39.28], [-7.85, 2.01, 39.24], [-4.19, 2.0, 39.24], [-6.02, 3.84, 39.19], [-6.02, 0.17, 39.19], [-2.02, 6.01, 38.09], [-7.92, 2.01, 36.66], [-4.13, 2.01, 36.66], [-6.02, 4.01, 36.71], [-6.02, 0.0, 36.71], [-4.13, 6.01, 36.76], [-7.92, 6.01, 36.76], [-2.02, 2.0, 35.32], [-6.02, 4.18, 34.23], [-6.02, 7.85, 34.23], [-4.19, 6.01, 34.17], [-7.85, 6.01, 34.18], [-2.02, 7.81, 34.13], [-2.02, 4.22, 34.13], [-3.81, 6.01, 31.64], [-0.22, 6.01, 31.64], [-2.02, 0.18, 31.6], [-2.02, 3.84, 31.6], [-0.18, 2.01, 31.54], [-3.85, 2.01, 31.54], [-6.02, 6.02, 30.37], [-1.99, 0.21, 29.01], [-2.04, 3.81, 29.01], [-7.85, 2.06, 29.11], [-4.29, 1.96, 29.12], [-6.0, 3.92, 28.92], [-6.08, 0.09, 28.91], [-2.0, 6.01, 27.99], [-7.87, 2.13, 26.51], [-3.82, 1.88, 26.54], [-4.05, 3.98, 25.21], [-0.0, 0.02, 25.19], [-4.1, 6.13, 26.6], [-7.93, 5.9, 26.58]], "relaxed_positions_A": [[-2.0, 6.01, 6.87], [-2.0, 3.73, 6.69], [-6.01, 4.29, 6.69], [-4.01, 4.01, 8.16], [-0.0, 4.0, 8.16], [-0.02, 6.01, 9.61], [-8.0, 2.0, 9.61], [-2.0, 6.01, 11.03], [-2.0, 2.0, 11.03], [-2.0, 4.01, 12.44], [-6.01, 4.01, 12.44], [0.0, 0.0, 13.86], [0.0, 4.01, 13.86], [0.0, 6.01, 15.28], [0.0, 2.0, 15.28], [-2.0, 6.01, 16.69], [-2.0, 2.0, 16.69], [-2.0, 4.01, 18.11], [-6.01, 4.01, 18.11], [-0.0, 0.0, 19.52], [-8.01, 4.01, 19.54], [-8.01, 6.03, 20.94], [-0.0, 1.99, 20.95], [-6.01, 2.0, 22.37], [-6.0, 6.01, 22.34], [-1.91, 4.01, 23.77], [-6.15, 4.02, 23.75], [-0.02, 4.01, 25.31], [-6.01, 2.01, 6.87], [-6.01, 7.74, 6.69], [-2.0, 0.29, 6.69], [-8.01, 8.01, 8.16], [-4.01, 8.01, 8.16], [-4.02, 2.0, 9.61], [-3.99, 6.01, 9.61], [-6.01, 2.0, 11.03], [-6.01, 6.01, 11.03], [-6.01, 0.0, 12.44], [-2.0, 0.0, 12.44], [-4.01, 4.01, 13.86], [-4.01, 0.0, 13.86], [-4.01, 2.0, 15.28], [-4.01, 6.01, 15.28], [-6.01, 2.0, 16.69], [-6.01, 6.01, 16.69], [-6.01, 0.0, 18.11], [-2.0, 0.0, 18.11], [-4.01, 4.0, 19.52], [-4.01, 0.0, 19.53], [-4.01, 2.02, 20.95], [-4.0, 6.0, 20.93], [-2.0, 6.01, 22.36], [-2.01, 2.0, 22.37], [-5.88, 8.0, 23.76], [-2.13, 8.01, 23.76], [-4.0, 0.0, 25.32], [-7.74, 2.0, 47.1], [-4.29, 2.0, 47.1], [-6.02, 4.0, 46.65], [-6.02, 0.01, 46.66], [-4.3, 6.01, 46.88], [-7.74, 6.01, 46.88], [-2.01, 2.01, 45.94], [-6.02, 4.19, 44.16], [-6.02, 7.84, 44.17], [-3.94, 6.01, 44.41], [-0.09, 6.01, 44.41], [-2.01, 7.92, 44.48], [-2.01, 4.1, 44.48], [-6.02, 2.0, 43.0], [-3.85, 6.01, 41.91], [-0.17, 6.01, 41.91], [-2.01, 7.84, 41.86], [-2.01, 4.18, 41.86], [-0.22, 2.01, 41.81], [-3.8, 2.01, 41.81], [-2.01, 0.21, 39.32], [-2.01, 3.8, 39.32], [-7.85, 2.01, 39.28], [-4.19, 2.0, 39.28], [-6.02, 3.84, 39.23], [-6.02, 0.17, 39.22], [-2.01, 6.01, 38.13], [-7.91, 2.01, 36.7], [-4.12, 2.01, 36.7], [-6.02, 4.01, 36.74], [-6.02, 0.0, 36.74], [-4.12, 6.01, 36.79], [-7.91, 6.01, 36.79], [-2.01, 2.0, 35.36], [-6.02, 4.18, 34.26], [-6.02, 7.85, 34.26], [-4.19, 6.01, 34.21], [-7.85, 6.01, 34.21], [-2.01, 7.8, 34.17], [-2.01, 4.22, 34.17], [-3.8, 6.01, 31.67], [-0.22, 6.01, 31.68], [-2.01, 0.17, 31.63], [-2.01, 3.84, 31.63], [-0.17, 2.0, 31.58], [-3.85, 2.0, 31.58], [-6.02, 6.01, 30.39], [-1.98, 0.21, 29.04], [-2.04, 3.8, 29.04], [-7.83, 2.06, 29.14], [-4.27, 1.95, 29.15], [-5.99, 3.91, 28.94], [-6.07, 0.1, 28.93], [-2.0, 6.01, 28.01], [-7.93, 2.13, 26.54], [-3.86, 1.88, 26.56], [-4.05, 3.99, 25.24], [0.0, 0.01, 25.23], [-4.1, 6.13, 26.61], [-7.92, 5.89, 26.6]], "largest_force_eV_per_A": 0.026}, "notes_on_the_results": {"warnings": ["AlAs's bare levels, and so the dipole, are those of its partly filled plane, and may be far from a real surface's. So may the line-up, where the crystals hardly bond.", "The joined cell has rearranged, moving an atom of In in In₂S₃ by 2.4 Å, and another search could end elsewhere.", "The crystals have begun to react or mix, and the values include that. These atoms have lost at least half of their shortest bonds to their own crystal, and are bonded to the other: 2 In of In₂S₃ (from S to As).", "Alone, the slab of AlAs has rearranged, moving an atom of Al by 1.3 Å. Its bare levels are that slab's, and the work is measured against it."]}, "run_times": ["structure search with the learned potential PET-MAD and D3 (116 atoms): 207 s on 16 vCPUs (Intel Xeon).", "r²SCAN+rVV10 potentials and edges of a bulk crystal in our DFT code, 2 runs (2 to 40 atoms): 4 to 16 s each on 16 vCPUs (AMD EPYC).", "HSE06 band edges of a bulk crystal in our DFT code (2 atoms): 6 s on 16 vCPUs (AMD EPYC).", "HSE06 band edges of a bulk crystal in our DFT code (40 atoms): 16 s on 60 vCPUs (AMD EPYC).", "r²SCAN+rVV10 relaxation of a slab in our DFT code, 5 runs (56 to 116 atoms): 43 to 162 s each on 16 vCPUs (AMD EPYC, Intel Xeon).", "r²SCAN+rVV10 single point of a slab in our DFT code, 5 runs (56 to 116 atoms): 44 to 215 s each on 16 vCPUs (AMD EPYC, Intel Xeon)."]}